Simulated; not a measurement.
{"material": "R-3m KHoS₂(10-14) on F-43m ZnTe(110)", "family": "junctions of semiconductors and insulators", "design": {"substrate": "ZnTe", "film": "KHoS2", "fit": 1}, "method": "One abrupt interface between two stoichiometric slabs in vacuum, at 0 K, with the film strained to the substrate. Indices are on the axes of each space group's standard setting. Each crystal was relaxed beforehand in r²SCAN+rVV10 in VASP. The learned potential PET-MAD ranked its faces and endings, and with D3 chose the arrangement, and but for magnetic metals and some other magnets set the film's thinning and inner displacements and each slab's far face, which DFT holds as they are. r²SCAN+rVV10 in our DFT code (PAW, 480 eV, dipole correction) relaxed up to 6 Å on each side of the interface, and the same atoms of each slab alone, for up to three pairs of endings. The values are those of the pair with the highest work of separation less the cost of its two cuts, which is the potential's less what the bare slabs gain in DFT. Band edges are those of the unstrained bulk crystals in HSE06, plus any spin–orbit shift from r²SCAN in VASP, lined up by the atoms' potentials in each slab's middle, and followed to the interface along any field there.", "check_against_measurements": {"summary": "The valence offsets were compared with published measurements on 103 pairs, whatever face was measured, and the conduction offsets on 40, many of them derived from measured gaps. They were 0.91 and 0.93 eV off (root mean square). Half of the valence offsets were within 0.38 eV, but 19 missed by over 1 eV, and the worst by 3.9 eV. Sorted afterwards, those with a face that is said to be made neutral by a partly filled plane, or with a warning of a field, did no better than predicting no change, and those with a gap of over 6 eV were about 1.2 eV off. The work and the dipole are unchecked. About a fifth of the library was added after this comparison: most of its magnets, ordered alloys and semimetals, every crystal of over 24 atoms, and those with Pr, Nd or a noble gas.", "properties": {"valence offset": {"bar": "missed, with a mean error in a change of 0.92 eV, against a bar of 0.35 and 1.76 for predicting no change", "least_change_taken_as_resolved": "0.95 eV"}, "conduction offset": {"bar": "missed, with a mean error in a change of 0.70 eV, against a bar of 0.35 and 1.42 for predicting no change", "least_change_taken_as_resolved": "0.95 eV"}}}, "known_limit": "Where our DFT code holds a lanthanide's 4f shell in the core, it uses pslibrary's PAW files with an added f projector. That projector was set by agreement with VASP, so a repeat in VASP isn't wholly independent. Our DFT code often warns that a k-mesh, which is shifted off Γ, lacks the crystal's symmetry. For 107 bulk crystals with that warning, the HSE06 gaps were within 0.1 eV of VASP's. Its effect on the slabs is untested.", "warnings": ["The 4f electrons of Ho are held in the core, as for a trivalent atom, by pslibrary's PAW files with an added f projector that was set by agreement with VASP.", "Nothing tests how far the two crystals would react in time, or whether this interface could be grown. Other faces, endings or oxygen contents can give very different values."], "substrate": {"formula": "ZnTe", "space_group": "F-43m", "lattice_lengths_A": [6.085, 6.085, 6.085], "face": "(110)", "cells_in_the_ending": 1, "outer_planes_before_relaxing": "ZnTe, ZnTe at 2.2 Å", "on_the_relaxed_bare_face": "each element's outermost atom lies at a depth of 0.0 Å for Te and 0.7 Å for Zn", "hse06_gap_eV": 2.03, "r2scan_rvv10_gap_without_spin_orbit_coupling_eV": 1.83, "spin_orbit_coupling_included": true, "bare_ionisation_energy_eV": 5.37, "bare_electron_affinity_eV": 3.34}, "film": {"formula": "KHoS2", "space_group": "R-3m", "lattice_lengths_A": [4.0, 4.0, 21.816], "face": "(10-14)", "cells_in_the_ending": 1, "outer_planes_before_relaxing": "KHoS, S at 0.4 Å, KHoS at 3.0 Å", "on_the_relaxed_bare_face": "each element's outermost atom lies at a depth of 0.0 Å for K, 0.0 Å for S and 0.4 Å for Ho", "note": "The lattice lengths are the unstrained crystal's, and the bare levels the strained film's.", "hse06_gap_eV": 3.18, "r2scan_rvv10_gap_without_spin_orbit_coupling_eV": 2.65, "spin_orbit_coupling_included": true, "bare_ionisation_energy_eV": 5.4, "bare_electron_affinity_eV": 2.22}, "fit": "3 cells of KHoS₂(10-14) on 4 of ZnTe(110), with [20-2-1] along [1-10], in 104.7 Å² and 156 atoms; the film is strained by +1.4% and −0.1% in the plane and +0.0% along its normal", "values": {"valence_offset_eV": -1.2, "conduction_offset_eV": -0.05, "work_of_separation_J_per_m2": 0.4, "shortest_distance_across_A": 2.38, "interface_dipole_eV": -1.16, "alignment": "between types I and II, as the two conduction edges are nearly level"}, "standard_errors": {}, "definitions": {"valence_offset_eV": "The film's valence edge less the substrate's.", "conduction_offset_eV": "The film's conduction edge less the substrate's.", "work_of_separation_J_per_m2": "The energy to part the interface into two relaxed slabs, with the film still strained.", "shortest_distance_across_A": "The shortest distance between an atom of the substrate and one of the film.", "interface_dipole_eV": "How far joining raises the film's levels against the substrate's, from where a common vacuum level puts them."}, "search": ["the learned potential PET-MAD, with D3's dispersion, relaxed 32 placings, and has a work of separation of 0.44 J/m² for this one", "ZnTe ends, before relaxing and in one cell of its face, in ZnTe, ZnTe at 2.2 Å", "KHoS₂ ends, before relaxing and in one cell of its face, in KHoS, S at 0.4 Å, KHoS at 3.0 Å", "the potential has no spin, and was given Y in place of Ho"], "other_endings": [], "bonding": "shortest distance across 2.38 Å (S–Zn, the film's atom first); contacts within 1.17 times their covalent radii and 0.7 Å of both atoms' shortest: S–Zn 1.9 per nm² at 2.38–2.39 Å, Ho–Te 1.9 per nm² at 3.16–3.17 Å, K–Te 2.9 per nm² at 3.24–3.88 Å", "structure": {"cell_A": [[8.606, 0.0, 0.0], [0.0, 12.171, 0.0], [0.0, 0.0, 51.2]], "symbols": "Zn Te Zn Te Zn Te Zn Te Zn Te Zn Te Zn Te Zn Te Zn Te Zn Te Zn Te Zn Te Zn Te Zn Te Zn Te Zn Te Zn Te Zn Te Zn Te Zn Te Zn Te Zn Te Zn Te Zn Te Zn Te Zn Te Zn Te Zn Te Zn Te Zn Te Zn Te Zn Te Zn Te Zn Te Zn Te Zn Te S K Ho S S K Ho S S K Ho S S K Ho S S K Ho S S K Ho S S K Ho S S K Ho S S K Ho S S K Ho S S K Ho S S K Ho S S K Ho S S K Ho S S K Ho S S K Ho S S K Ho S S K Ho S S K Ho S S K Ho S S K Ho S", "substrate_atoms": 72, "positions_from_the_learned_potential_A": [[8.6, 11.7, 7.23], [2.15, 4.4, 6.51], [2.15, 3.06, 8.77], [8.6, 1.53, 8.87], [0.0, 6.07, 11.02], [2.15, 4.55, 10.97], [2.15, 3.04, 13.14], [0.0, 1.52, 13.14], [0.0, 0.0, 15.29], [2.15, 4.56, 15.29], [2.15, 3.04, 17.44], [0.0, 1.52, 17.44], [0.0, 12.09, 19.53], [2.16, 4.62, 19.56], [2.21, 2.96, 21.56], [8.59, 1.57, 21.55], [8.56, 11.89, 23.31], [2.09, 4.29, 23.8], [8.6, 5.62, 7.23], [2.15, 10.49, 6.51], [2.15, 9.14, 8.77], [8.6, 7.61, 8.87], [0.0, 12.16, 11.02], [2.15, 10.63, 10.97], [2.15, 9.13, 13.14], [0.0, 7.61, 13.14], [0.0, 6.09, 15.29], [2.15, 10.65, 15.29], [2.15, 9.13, 17.44], [0.0, 7.61, 17.44], [0.01, 6.14, 19.61], [2.18, 10.61, 19.62], [2.26, 9.14, 21.83], [0.01, 7.73, 21.75], [0.01, 5.68, 23.28], [2.19, 10.8, 23.9], [4.3, 11.7, 7.23], [6.45, 4.4, 6.51], [6.45, 3.06, 8.77], [4.3, 1.53, 8.87], [4.3, 6.07, 11.02], [6.45, 4.55, 10.97], [6.45, 3.04, 13.14], [4.3, 1.52, 13.14], [4.3, 0.0, 15.29], [6.45, 4.56, 15.29], [6.45, 3.04, 17.44], [4.3, 1.52, 17.44], [4.31, 12.15, 19.59], [6.45, 4.65, 19.53], [6.42, 3.06, 21.58], [4.34, 1.5, 21.74], [4.32, 0.27, 24.09], [6.52, 4.37, 23.81], [4.3, 5.62, 7.23], [6.45, 10.49, 6.51], [6.45, 9.14, 8.77], [4.3, 7.61, 8.87], [4.3, 12.16, 11.02], [6.45, 10.63, 10.97], [6.45, 9.13, 13.14], [4.3, 7.61, 13.14], [4.3, 6.09, 15.29], [6.45, 10.65, 15.29], [6.45, 9.13, 17.44], [4.3, 7.61, 17.44], [4.29, 6.17, 19.68], [6.44, 10.6, 19.6], [6.34, 9.15, 21.81], [4.3, 7.5, 22.01], [4.29, 5.67, 24.14], [6.39, 10.7, 23.92], [6.58, 1.41, 44.69], [4.1, 11.55, 44.69], [8.31, 11.56, 44.32], [1.61, 1.41, 44.35], [8.43, 11.56, 41.68], [5.97, 1.41, 41.6], [1.73, 1.42, 41.6], [3.58, 11.56, 41.42], [1.7, 1.4, 38.84], [7.88, 11.56, 38.64], [3.58, 11.57, 38.64], [5.45, 1.45, 38.45], [3.56, 11.54, 35.91], [1.13, 1.42, 35.72], [5.43, 1.42, 35.72], [7.3, 11.59, 35.53], [5.41, 1.4, 32.99], [2.98, 11.56, 32.79], [7.29, 11.57, 32.79], [0.55, 1.45, 32.6], [7.27, 11.6, 30.05], [4.85, 1.42, 29.82], [0.56, 1.44, 29.82], [2.42, 11.59, 29.69], [0.56, 1.42, 27.08], [6.72, 3.41, 26.91], [2.4, 11.46, 26.96], [4.16, 1.35, 26.22], [6.58, 9.53, 44.69], [4.1, 7.5, 44.69], [8.31, 7.5, 44.32], [1.61, 9.53, 44.35], [8.43, 7.5, 41.68], [5.97, 9.53, 41.6], [1.73, 9.53, 41.6], [3.58, 7.5, 41.42], [1.7, 9.51, 38.84], [7.88, 7.51, 38.64], [3.58, 7.51, 38.64], [5.45, 9.56, 38.45], [3.56, 7.48, 35.91], [1.13, 9.54, 35.72], [5.43, 9.54, 35.72], [7.3, 7.53, 35.53], [5.41, 9.51, 32.99], [2.98, 7.51, 32.79], [7.29, 7.51, 32.79], [0.55, 9.56, 32.6], [7.27, 7.52, 30.04], [4.86, 9.53, 29.9], [0.51, 9.55, 29.88], [2.41, 7.5, 29.77], [0.51, 9.51, 27.18], [6.7, 11.58, 27.01], [2.42, 7.6, 27.13], [4.22, 9.52, 26.94], [6.58, 5.47, 44.69], [4.1, 3.44, 44.69], [8.31, 3.44, 44.32], [1.61, 5.47, 44.35], [8.43, 3.44, 41.68], [5.97, 5.47, 41.6], [1.73, 5.47, 41.6], [3.58, 3.44, 41.42], [1.7, 5.45, 38.84], [7.88, 3.45, 38.64], [3.58, 3.45, 38.64], [5.45, 5.51, 38.45], [3.56, 3.42, 35.91], [1.13, 5.48, 35.72], [5.43, 5.48, 35.72], [7.3, 3.48, 35.53], [5.41, 5.45, 32.99], [2.98, 3.45, 32.79], [7.29, 3.45, 32.79], [0.55, 5.51, 32.6], [7.27, 3.45, 30.02], [4.89, 5.52, 29.75], [0.51, 5.49, 29.83], [2.46, 3.47, 29.57], [0.54, 5.54, 27.11], [6.72, 7.67, 26.27], [2.33, 3.47, 26.84], [4.21, 5.63, 26.55]], "relaxed_positions_A": [[8.6, 11.7, 7.23], [2.15, 4.4, 6.51], [2.15, 3.06, 8.77], [8.6, 1.53, 8.87], [0.0, 6.07, 11.02], [2.15, 4.55, 10.97], [2.15, 3.04, 13.14], [0.0, 1.52, 13.14], [0.0, 0.0, 15.29], [2.15, 4.56, 15.29], [2.15, 3.04, 17.44], [0.0, 1.52, 17.44], [-0.0, 12.09, 19.54], [2.16, 4.62, 19.56], [2.21, 2.96, 21.58], [8.58, 1.58, 21.56], [8.54, 11.88, 23.31], [2.07, 4.28, 23.81], [8.6, 5.62, 7.23], [2.15, 10.49, 6.51], [2.15, 9.14, 8.77], [8.6, 7.61, 8.87], [0.0, 12.16, 11.02], [2.15, 10.63, 10.97], [2.15, 9.13, 13.14], [0.0, 7.61, 13.14], [0.0, 6.09, 15.29], [2.15, 10.65, 15.29], [2.15, 9.13, 17.44], [0.0, 7.61, 17.44], [0.01, 6.14, 19.62], [2.18, 10.61, 19.62], [2.27, 9.15, 21.83], [0.0, 7.73, 21.76], [0.01, 5.68, 23.28], [2.17, 10.79, 23.91], [4.3, 11.7, 7.23], [6.45, 4.4, 6.51], [6.45, 3.06, 8.77], [4.3, 1.53, 8.87], [4.3, 6.07, 11.02], [6.45, 4.55, 10.97], [6.45, 3.04, 13.14], [4.3, 1.52, 13.14], [4.3, 0.0, 15.29], [6.45, 4.56, 15.29], [6.45, 3.04, 17.44], [4.3, 1.52, 17.44], [4.31, 12.15, 19.6], [6.44, 4.65, 19.53], [6.41, 3.07, 21.58], [4.34, 1.5, 21.74], [4.3, 0.26, 24.12], [6.52, 4.37, 23.82], [4.3, 5.62, 7.23], [6.45, 10.49, 6.51], [6.45, 9.14, 8.77], [4.3, 7.61, 8.87], [4.3, 12.16, 11.02], [6.45, 10.63, 10.97], [6.45, 9.13, 13.14], [4.3, 7.61, 13.14], [4.3, 6.09, 15.29], [6.45, 10.65, 15.29], [6.45, 9.13, 17.44], [4.3, 7.61, 17.44], [4.29, 6.18, 19.69], [6.43, 10.6, 19.6], [6.32, 9.15, 21.81], [4.29, 7.49, 22.02], [4.27, 5.64, 24.17], [6.37, 10.69, 23.92], [6.61, 1.41, 44.66], [4.13, 11.55, 44.66], [8.34, 11.56, 44.29], [1.64, 1.41, 44.32], [8.46, 11.55, 41.65], [6.0, 1.41, 41.57], [1.76, 1.41, 41.57], [3.6, 11.55, 41.39], [1.73, 1.39, 38.81], [7.91, 11.56, 38.61], [3.61, 11.57, 38.61], [5.48, 1.45, 38.42], [3.59, 11.54, 35.88], [1.16, 1.42, 35.69], [5.46, 1.42, 35.69], [7.33, 11.59, 35.5], [5.44, 1.39, 32.96], [3.01, 11.56, 32.76], [7.32, 11.57, 32.76], [0.58, 1.45, 32.57], [7.3, 11.6, 30.04], [4.86, 1.42, 29.81], [0.57, 1.43, 29.82], [2.41, 11.59, 29.68], [0.58, 1.41, 27.09], [6.73, 3.4, 26.92], [2.4, 11.46, 26.99], [4.15, 1.35, 26.23], [6.61, 9.53, 44.66], [4.13, 7.5, 44.66], [8.34, 7.5, 44.29], [1.64, 9.53, 44.32], [8.46, 7.5, 41.65], [6.0, 9.53, 41.57], [1.76, 9.53, 41.57], [3.6, 7.5, 41.39], [1.73, 9.51, 38.81], [7.91, 7.51, 38.61], [3.61, 7.51, 38.61], [5.48, 9.56, 38.42], [3.59, 7.48, 35.88], [1.16, 9.54, 35.69], [5.46, 9.54, 35.69], [7.33, 7.53, 35.5], [5.44, 9.51, 32.96], [3.01, 7.51, 32.76], [7.32, 7.51, 32.76], [0.58, 9.56, 32.57], [7.3, 7.51, 30.03], [4.87, 9.53, 29.89], [0.51, 9.55, 29.87], [2.4, 7.5, 29.75], [0.52, 9.51, 27.19], [6.71, 11.58, 27.02], [2.42, 7.6, 27.15], [4.21, 9.52, 26.93], [6.61, 5.47, 44.66], [4.13, 3.44, 44.66], [8.34, 3.44, 44.29], [1.64, 5.47, 44.32], [8.46, 3.44, 41.65], [6.0, 5.47, 41.57], [1.76, 5.47, 41.57], [3.6, 3.44, 41.39], [1.73, 5.45, 38.81], [7.91, 3.45, 38.61], [3.61, 3.45, 38.61], [5.48, 5.5, 38.42], [3.59, 3.42, 35.88], [1.16, 5.48, 35.69], [5.46, 5.48, 35.69], [7.33, 3.48, 35.5], [5.44, 5.45, 32.96], [3.01, 3.45, 32.76], [7.32, 3.45, 32.76], [0.58, 5.5, 32.57], [7.3, 3.45, 30.02], [4.9, 5.53, 29.76], [0.52, 5.49, 29.82], [2.45, 3.47, 29.56], [0.56, 5.54, 27.11], [6.73, 7.66, 26.31], [2.32, 3.47, 26.87], [4.2, 5.62, 26.57]], "largest_force_eV_per_A": 0.04}, "run_times": ["structure search with the learned potential PET-MAD and D3 (156 atoms): 199 s on 16 vCPUs (AMD EPYC).", "r²SCAN+rVV10 potentials and edges of a bulk crystal in our DFT code, 2 runs (2 to 4 atoms): 4 to 6 s each on 16 vCPUs (AMD EPYC).", "HSE06 band edges of a bulk crystal in our DFT code (2 atoms): 26 s on 16 vCPUs (Intel Xeon).", "HSE06 band edges of a bulk crystal in our DFT code (4 atoms): 18 s on 16 vCPUs (AMD EPYC).", "r²SCAN+rVV10 relaxation of a slab in our DFT code, 3 runs (72 to 156 atoms): 37 to 314 s each on 16 vCPUs (AMD EPYC, Intel Xeon).", "r²SCAN+rVV10 single point of a slab in our DFT code, 3 runs (72 to 156 atoms): 57 to 310 s each on 16 vCPUs (AMD EPYC, Intel Xeon)."]}